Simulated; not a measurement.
{"material": "I4₁/a BaAu₂O₄(112) on F-43m GaP(110)", "family": "junctions of semiconductors and insulators", "design": {"substrate": "GaP", "film": "BaAu2O4", "fit": 1}, "method": "One abrupt interface between two stoichiometric slabs in vacuum, at 0 K, with the film strained to the substrate. Indices are on the axes of each space group's standard setting. Each crystal was relaxed beforehand in r²SCAN+rVV10 in VASP. The learned potential PET-MAD ranked its faces and endings, and with D3 chose the arrangement, and but for magnetic metals and some other magnets set the film's thinning and inner displacements and each slab's far face, which DFT holds as they are. r²SCAN+rVV10 in our DFT code (PAW, 480 eV, dipole correction) relaxed up to 6 Å on each side of the interface, and the same atoms of each slab alone, for up to three pairs of endings. The values are those of the pair with the highest work of separation less the cost of its two cuts, which is the potential's less what the bare slabs gain in DFT. That pair's bare film is then compared, by its shape, with a table, made once beforehand, of the substrates that this library's calculations relaxed for the same cut of its face. Here the most like of them lies clearly above the lowest in a cell that tiles this one, of those with no more paired anions. So the film is also started from that lowest slab, strained to fit, and relaxed and run in the same way as the search's. It ends 0.22 J/m² lower, so the work of separation, the film's bare levels and the dipole are that film's. The field that carries the film's band edges to the interface in the joined cell is still fitted with the search's own film. Band edges are those of the unstrained bulk crystals in HSE06, plus any spin–orbit shift, lined up by the atoms' potentials in each slab's middle, and followed to the interface along any field there. The spin–orbit shifts of GaP and BaAu₂O₄ are from r²SCAN in VASP.", "check_against_measurements": {"summary": "The valence offsets were compared with published measurements on 103 pairs, whatever face was measured, and the conduction offsets on 40, many of them derived from measured gaps. They were 0.91 and 0.93 eV off (root mean square). Half of the valence offsets were within 0.38 eV, but 19 missed by over 1 eV, and the worst by 3.9 eV. Sorted afterwards, those with a face that is said to be made neutral by a partly filled plane, or with a warning of a field, did no better than predicting no change, and those with a gap of over 6 eV were about 1.2 eV off. The work and the dipole are unchecked. About a fifth of the library was added after this comparison: most of its magnets, ordered alloys and semimetals, every crystal of over 24 atoms, and those with Pr, Nd or a noble gas.", "properties": {"valence offset": {"bar": "missed, with a mean error in a change of 0.92 eV, against a bar of 0.35 and 1.76 for predicting no change", "least_change_taken_as_resolved": "0.95 eV"}, "conduction offset": {"bar": "missed, with a mean error in a change of 0.70 eV, against a bar of 0.35 and 1.42 for predicting no change", "least_change_taken_as_resolved": "0.95 eV"}}}, "known_limit": "Our DFT code often warns that a k-mesh, which is shifted off Γ, lacks the crystal's symmetry. For 107 bulk crystals with that warning, the HSE06 gaps were within 0.1 eV of VASP's. Its effect on the slabs is untested.", "warnings": ["Nothing tests how far the two crystals would react in time, or whether this interface could be grown. Other faces, endings or oxygen contents can give very different values."], "caution": "Some of these results are doubtful; see the notes after them.", "substrate": {"formula": "GaP", "space_group": "F-43m", "lattice_lengths_A": [5.434, 5.434, 5.434], "face": "(110)", "cells_in_the_ending": 1, "outer_planes_before_relaxing": "GaP, GaP at 1.9 Å", "on_the_relaxed_bare_face": "each element's outermost atom lies at a depth of 0.0 Å for P and 0.6 Å for Ga", "hse06_gap_eV": 2.21, "r2scan_rvv10_gap_without_spin_orbit_coupling_eV": 1.79, "spin_orbit_coupling_included": true, "bare_ionisation_energy_eV": 5.75, "bare_electron_affinity_eV": 3.54}, "film": {"formula": "BaAu2O4", "space_group": "I4_1/a", "lattice_lengths_A": [6.426, 6.426, 10.284], "face": "(112)", "cells_in_the_ending": 1, "outer_planes_before_relaxing": "AuO, O at 0.6 Å, O at 1.0 Å, Ba₂Au₂O₂ at 1.7 Å (the cut goes through a plane of Au₂O₂, and leaves it partly filled, with AuO)", "on_the_relaxed_bare_face": "each element's outermost atom lies at a depth of 0.0 Å for O, 0.6 Å for Au and 1.7 Å for Ba", "note": "The lattice lengths are the unstrained crystal's, and the bare levels the strained film's.", "hse06_gap_eV": 3.0, "r2scan_rvv10_gap_without_spin_orbit_coupling_eV": 1.83, "spin_orbit_coupling_included": true, "bare_ionisation_energy_eV": 7.02, "bare_electron_affinity_eV": 4.01}, "fit": "1 cell of BaAu₂O₄(112) on 3 of GaP(110), with [11-1] along [1-1-2], in 62.6 Å² and 144 atoms; the film is strained by +3.6% and −3.0% in the plane and +0.4% along its normal", "values": {"valence_offset_eV": -0.91, "conduction_offset_eV": -0.11, "work_of_separation_J_per_m2": 2.24, "shortest_distance_across_A": 1.56, "interface_dipole_eV": 0.37, "alignment": "between types I and II, as the two conduction edges are nearly level"}, "standard_errors": {}, "definitions": {"valence_offset_eV": "The film's valence edge less the substrate's.", "conduction_offset_eV": "The film's conduction edge less the substrate's.", "work_of_separation_J_per_m2": "The energy to part the interface into two relaxed slabs, with the film still strained.", "shortest_distance_across_A": "The shortest distance between an atom of the substrate and one of the film.", "interface_dipole_eV": "How far joining raises the film's levels against the substrate's, from where a common vacuum level puts them."}, "search": ["the learned potential PET-MAD, with D3's dispersion, relaxed 32 placings, and has a work of separation of 2.39 J/m² for this one, against its own bare slabs", "GaP ends, before relaxing and in one cell of its face, in GaP, GaP at 1.9 Å", "BaAu₂O₄ ends, before relaxing and in one cell of its face, in AuO, O at 0.6 Å, O at 1.0 Å, Ba₂Au₂O₂ at 1.7 Å (the cut goes through a plane of Au₂O₂, and leaves it partly filled, with AuO)"], "other_endings": [], "bonding": "shortest distance across 1.56 Å (O–P, the film's atom first); contacts within 1.17 times their covalent radii and 0.7 Å of both atoms' shortest: O–P 1.6 per nm² at 1.56 Å, O–Ga 3.2 per nm² at 1.85–1.94 Å, Au–P 1.6 per nm² at 2.26 Å, Ba–P 1.6 per nm² at 3.52 Å", "structure": {"cell_A": [[3.843, 5.434, 0.0], [-7.685, 5.434, 0.0], [0.0, 0.0, 53.76]], "symbols": "Ga P Ga P Ga P Ga P Ga P Ga P Ga P Ga P Ga P Ga P Ga P Ga P Ga P Ga P Ga P Ga P Ga P Ga P Ga P Ga P Ga P Ga P Ga P Ga P Ga P Ga P Ga P Ga P Ga P Ga P Au O O O O Ba Ba Au Au O O O O Au Au O O O O Ba Ba Au Au O O O O Au Au O O O O Ba Ba Au Au O O O O Au Au O O O O Ba Ba Au Au O O O O Au Au O O O O Ba Ba Au Au O O O O Au Au O O O O Ba Ba Au Au O O O O Au", "substrate_atoms": 60, "positions_from_the_learned_potential_A": [[-1.93, 7.77, 7.88], [-3.85, 6.64, 7.28], [-3.84, 5.44, 9.33], [-5.77, 4.08, 9.42], [-1.92, 8.14, 11.34], [-3.84, 6.77, 11.31], [-3.84, 5.43, 13.24], [-1.92, 9.51, 13.24], [-1.92, 8.15, 15.16], [-3.84, 6.79, 15.16], [-3.84, 5.43, 17.09], [-1.92, 9.51, 17.09], [-1.92, 8.15, 19.01], [-3.84, 6.79, 19.01], [-3.85, 5.47, 20.97], [-1.9, 9.49, 20.94], [-1.91, 8.22, 22.96], [-3.82, 6.81, 22.91], [-3.8, 5.36, 24.8], [-1.87, 9.4, 25.0], [-5.77, 7.77, 7.88], [-0.01, 1.2, 7.28], [-0.0, 0.0, 9.33], [1.92, 4.08, 9.42], [-5.76, 8.14, 11.34], [-0.0, 1.34, 11.31], [0.0, 0.0, 13.24], [1.92, 4.08, 13.24], [1.92, 2.72, 15.16], [0.0, 1.36, 15.16], [0.0, 0.0, 17.09], [1.92, 4.08, 17.09], [1.92, 2.72, 19.01], [0.0, 1.36, 19.01], [-3.81, 10.83, 20.89], [1.91, 4.08, 20.91], [-5.76, 8.12, 22.79], [0.0, 1.31, 22.8], [-3.78, 10.52, 24.44], [1.82, 4.0, 24.78], [-1.93, 2.34, 7.88], [-0.01, 6.64, 7.28], [-0.0, 5.44, 9.33], [-1.92, 4.08, 9.42], [-1.92, 2.7, 11.34], [-0.0, 6.77, 11.31], [0.0, 5.43, 13.24], [-1.92, 4.08, 13.24], [-1.92, 2.72, 15.16], [0.0, 6.79, 15.16], [0.0, 5.43, 17.09], [-1.92, 4.08, 17.09], [-1.92, 2.72, 19.01], [-0.0, 6.79, 19.01], [-0.02, 5.45, 20.96], [-1.93, 4.09, 20.88], [-1.91, 2.67, 22.73], [-0.01, 6.82, 22.88], [-0.11, 5.49, 24.84], [-1.91, 3.99, 24.59], [-4.18, 6.93, 45.92], [-0.03, 6.79, 45.65], [-4.16, 8.81, 46.48], [0.71, 3.06, 45.75], [-2.96, 2.1, 44.91], [-1.35, 4.56, 44.96], [-1.7, 8.73, 44.9], [2.29, 4.1, 45.07], [0.49, 1.31, 44.83], [-4.03, 5.32, 44.7], [-3.8, 10.32, 44.16], [0.99, 4.84, 43.71], [-2.12, 6.51, 43.15], [1.47, 6.7, 43.15], [-4.13, 6.56, 43.07], [-6.12, 6.77, 43.05], [-1.8, 3.13, 42.65], [-0.87, 8.68, 42.2], [-4.27, 7.82, 41.52], [-3.09, 10.23, 41.44], [0.72, 3.44, 41.47], [-3.07, 4.13, 41.46], [-1.14, 6.85, 41.45], [2.01, 5.87, 41.38], [-1.44, 5.02, 40.68], [-4.39, 5.16, 40.35], [0.03, 1.4, 39.74], [-3.9, 7.01, 39.73], [-1.98, 1.57, 39.73], [-0.14, 7.18, 39.73], [-3.41, 8.85, 39.12], [1.33, 3.56, 38.78], [-2.11, 2.73, 38.11], [-0.88, 5.14, 38.02], [-4.76, 3.77, 38.02], [2.94, 4.45, 38.02], [1.02, 1.74, 38.02], [-3.54, 6.18, 37.95], [-6.97, 5.35, 37.26], [1.61, 5.5, 36.93], [-1.66, 7.17, 36.32], [-1.74, 1.91, 36.31], [-3.66, 7.33, 36.31], [-5.67, 7.51, 36.32], [-1.25, 3.75, 35.7], [-4.2, 3.9, 35.37], [-3.79, 8.5, 34.69], [-6.4, 5.47, 34.61], [1.24, 4.1, 34.6], [-2.58, 4.79, 34.6], [-0.67, 7.51, 34.61], [-1.38, 1.08, 34.53], [-0.97, 5.69, 33.84], [-3.92, 5.83, 33.51], [0.5, 2.07, 32.9], [-3.43, 7.68, 32.9], [-1.51, 2.23, 32.89], [0.33, 7.85, 32.9], [-2.94, 9.52, 32.28], [1.8, 4.23, 31.95], [-1.65, 3.44, 31.28], [-0.44, 5.85, 31.16], [-4.28, 4.42, 31.14], [3.43, 5.14, 31.22], [1.53, 2.4, 31.21], [-3.03, 6.82, 31.12], [-6.46, 6.01, 30.48], [2.1, 6.25, 30.22], [-1.17, 7.8, 29.37], [-1.15, 2.59, 29.54], [-3.13, 8.07, 29.49], [-5.15, 8.15, 29.53], [-0.67, 4.42, 28.82], [-3.54, 4.4, 28.44], [-3.22, 9.41, 28.06], [-5.71, 6.13, 27.77], [1.96, 4.76, 28.0], [-2.01, 5.3, 27.56], [-0.05, 8.04, 27.56], [-0.58, 1.64, 27.87], [-0.38, 6.18, 26.62], [-3.36, 6.21, 26.37], [1.75, 2.96, 25.94], [-1.44, 2.61, 26.3]], "relaxed_positions_A": [[-1.93, 7.77, 7.88], [-3.85, 6.64, 7.28], [-3.84, 5.44, 9.33], [-5.77, 4.08, 9.42], [-1.92, 8.14, 11.34], [-3.84, 6.77, 11.31], [-3.84, 5.43, 13.24], [-1.92, 9.51, 13.24], [-1.92, 8.15, 15.16], [-3.84, 6.79, 15.16], [-3.84, 5.43, 17.09], [-1.92, 9.51, 17.09], [-1.92, 8.15, 19.01], [-3.84, 6.79, 19.01], [-3.85, 5.47, 20.97], [-1.9, 9.5, 20.94], [-1.92, 8.25, 22.95], [-3.83, 6.84, 22.91], [-3.82, 5.4, 24.8], [-1.84, 9.39, 25.02], [-5.77, 7.77, 7.88], [-0.01, 1.2, 7.28], [-0.0, 0.0, 9.33], [1.92, 4.08, 9.42], [-5.76, 8.14, 11.34], [-0.0, 1.34, 11.31], [0.0, 0.0, 13.24], [1.92, 4.08, 13.24], [1.92, 2.72, 15.16], [0.0, 1.36, 15.16], [0.0, 0.0, 17.09], [1.92, 4.08, 17.09], [1.92, 2.72, 19.01], [0.0, 1.36, 19.01], [-3.82, 10.84, 20.9], [1.9, 4.09, 20.92], [-5.78, 8.13, 22.8], [-0.01, 1.3, 22.85], [-3.78, 10.47, 24.49], [1.78, 4.0, 24.81], [-1.93, 2.34, 7.88], [-0.01, 6.64, 7.28], [-0.0, 5.44, 9.33], [-1.92, 4.08, 9.42], [-1.92, 2.7, 11.34], [-0.0, 6.77, 11.31], [0.0, 5.43, 13.24], [-1.92, 4.08, 13.24], [-1.92, 2.72, 15.16], [0.0, 6.79, 15.16], [0.0, 5.43, 17.09], [-1.92, 4.08, 17.09], [-1.92, 2.72, 19.01], [0.0, 6.79, 19.01], [-0.02, 5.45, 20.96], [-1.93, 4.09, 20.89], [-1.91, 2.66, 22.74], [-0.03, 6.82, 22.9], [-0.11, 5.51, 24.87], [-1.94, 4.03, 24.59], [-4.14, 6.91, 45.88], [0.01, 6.78, 45.62], [-4.12, 8.8, 46.45], [0.75, 3.05, 45.72], [-2.91, 2.09, 44.88], [-1.31, 4.54, 44.93], [-1.65, 8.71, 44.86], [2.34, 4.08, 45.04], [0.53, 1.3, 44.8], [-3.98, 5.31, 44.67], [-3.75, 10.31, 44.13], [1.04, 4.83, 43.68], [-2.08, 6.5, 43.12], [1.51, 6.69, 43.12], [-4.08, 6.54, 43.04], [-6.08, 6.76, 43.02], [-1.75, 3.12, 42.61], [-0.83, 8.67, 42.17], [-4.22, 7.81, 41.49], [-3.05, 10.22, 41.41], [0.76, 3.43, 41.44], [-3.03, 4.12, 41.43], [-1.1, 6.83, 41.42], [2.05, 5.86, 41.35], [-1.4, 5.0, 40.65], [-4.35, 5.15, 40.31], [0.07, 1.39, 39.7], [-3.86, 6.99, 39.7], [-1.94, 1.55, 39.7], [-0.1, 7.17, 39.7], [-3.37, 8.84, 39.09], [1.37, 3.55, 38.75], [-2.07, 2.72, 38.07], [-0.83, 5.12, 37.99], [-4.72, 3.75, 37.99], [2.99, 4.44, 37.99], [1.06, 1.73, 37.99], [-3.49, 6.16, 37.91], [-6.92, 5.34, 37.23], [1.66, 5.48, 36.9], [-1.61, 7.16, 36.28], [-1.7, 1.89, 36.28], [-3.62, 7.32, 36.28], [-5.63, 7.5, 36.28], [-1.21, 3.74, 35.67], [-4.16, 3.88, 35.33], [-3.75, 8.49, 34.65], [-6.36, 5.46, 34.57], [1.28, 4.09, 34.57], [-2.54, 4.78, 34.57], [-0.62, 7.49, 34.57], [-1.34, 1.06, 34.5], [-0.92, 5.67, 33.81], [-3.87, 5.82, 33.48], [0.54, 2.06, 32.87], [-3.39, 7.66, 32.86], [-1.46, 2.22, 32.86], [0.37, 7.83, 32.87], [-2.9, 9.51, 32.25], [1.84, 4.22, 31.92], [-1.6, 3.43, 31.26], [-0.4, 5.82, 31.16], [-4.23, 4.41, 31.14], [3.47, 5.12, 31.2], [1.57, 2.38, 31.2], [-2.98, 6.8, 31.07], [-6.42, 6.0, 30.46], [2.13, 6.23, 30.2], [-1.12, 7.74, 29.28], [-1.14, 2.57, 29.52], [-3.08, 8.05, 29.44], [-5.08, 8.13, 29.52], [-0.68, 4.41, 28.81], [-3.57, 4.39, 28.42], [-3.2, 9.39, 28.03], [-5.74, 6.14, 27.78], [1.94, 4.72, 28.02], [-2.03, 5.3, 27.57], [-0.03, 8.06, 27.53], [-0.62, 1.61, 27.83], [-0.4, 6.21, 26.66], [-3.39, 6.23, 26.4], [1.66, 2.95, 25.96], [-1.46, 2.63, 26.3]], "largest_force_eV_per_A": 0.056}, "notes_on_the_results": {"warnings": ["Alone, the slab of BaAu₂O₄ carries a field, by which its bare levels were moved 0.15 eV.", "Alone, the slab of BaAu₂O₄ has states deep in its gap, as a face that isn't fully reconstructed does. Its bare levels, the dipole and the work may therefore be far from a real surface's, and so may the line-up where the crystals hardly bond.", "The joined cell has next to no gap in r²SCAN, so the offsets depend on how the states there are filled.", "The crystals have begun to react or mix, and the values include that. These atoms have lost at least half of their shortest bonds to their own crystal, and are bonded to the other: 1 O of BaAu₂O₄ (from Au to P) and 1 Au of BaAu₂O₄ (from O to P).", "Alone, the slab of BaAu₂O₄ has rearranged, moving an atom of O by 3.3 Å. Its bare levels are that slab's, and the work is measured against it.", "The joined cell is the search's own, and wasn't started again from the lower bare film, so it may not be the lowest. A lower one would have a higher work, and could have another line-up and dipole.", "The comparison with measurements had each search's own bare slabs and joined cell, so it doesn't test a work that is found this way."]}, "run_times": ["structure search with the learned potential PET-MAD and D3 (144 atoms): 386 s on 16 vCPUs (AMD EPYC).", "r²SCAN+rVV10 potentials and edges of a bulk crystal in our DFT code, 2 runs (2 to 14 atoms): 3 to 7 s each on 16 vCPUs (AMD EPYC).", "HSE06 band edges of a bulk crystal in our DFT code, 2 runs (2 to 14 atoms): 8 to 18 s each on 16 vCPUs (Intel Xeon).", "r²SCAN+rVV10 relaxation of a slab in our DFT code, 3 runs (60 to 144 atoms): 33 to 1,908 s each on 16 vCPUs (Intel Xeon).", "r²SCAN+rVV10 single point of a slab in our DFT code, 3 runs (60 to 144 atoms): 37 to 159 s each on 16 vCPUs (Intel Xeon).", "r²SCAN+rVV10 relaxation of the film that starts from the table's slab in our DFT code (84 atoms): 444 s on 16 vCPUs (Intel Xeon).", "r²SCAN+rVV10 single point of the film that starts from the table's slab in our DFT code (84 atoms): 112 s on 16 vCPUs (Intel Xeon).", "HSE06 band edges of GaP, at listed points and over the zone, in our DFT code (2 atoms): 10 s on 16 vCPUs (AMD EPYC).", "HSE06 band edges of BaAu₂O₄, at listed points and over the zone, in our DFT code (14 atoms): 23 s on 16 vCPUs (Intel Xeon)."]}